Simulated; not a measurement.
{"formula": "GeSbTe", "space_group": "Pnna", "property": "infrared spectrum", "method": {"name": "r²SCAN+rVV10, from the harmonic vibrations at Γ and the Born charges, with the response to a field in r²SCAN", "program": "dft", "known_error": "In our tests of r²SCAN on 200 measured infrared and Raman lines of 41 crystals, half of the frequencies were within 1.6% and nine in ten within 7%, soft ones worst, but no intensity was compared with a measurement."}, "notes": ["By symmetry, the optical modes are 8Ag + 9B1g + 10B2g + 9B3g, seen in Raman spectra alone; 8B1u + 9B2u + 8B3u, seen in infrared spectra alone; and 8Au, seen in neither.", "Only a few kinds of bond are examined in naming a mode's motion, so it may also stretch others.", "The lines are at their harmonic, transverse frequencies. Stability away from Γ wasn't calculated. Intensities are areas, averaged over directions and for a mole of the formula as it's written. A relative one has the largest as 100, and is null where symmetry forbids the line. Brackets give the direction of the field that is absorbed. Only the main shares of the kinetic energy are given.", "The values leave out spin–orbit coupling.", "The remaining notes are on the crystal's structure and ground state.", "Without spin–orbit coupling, a narrow gap in r²SCAN+rVV10 of a compound of Sb, Te, Hg or Tl can be too wide as well as too narrow."], "structure": {"cell": {"a": 5.562, "b": 11.08, "c": 12.623}, "sites": [["Ge", "4c", 0.25, 0, 0.2396], ["Ge", "4d", 0.708, 0.25, 0.25], ["Sb", "8e", 0.0694, 0.5924, 0.8757], ["Te", "8e", 0.0684, 0.653, 0.3924]], "relaxed_in": "r²SCAN+rVV10", "starting_structure": "a guess, made by putting other elements into a known structure and scaling its cell"}, "values": {"infrared_active_lines": 25, "strongest_line_cm-1": 204, "its_intensity_km_per_mol": 40.7, "total_intensity_km_per_mol": 159, "highest_polar_longitudinal_frequency_cm-1": 263, "lines": [{"frequency_cm-1": 25, "symmetry": "B2g", "relative_intensity": null, "raman_active": true, "kinetic_energy": "Te 54%, Sb 23%, Ge 22%"}, {"frequency_cm-1": 27, "symmetry": "B2u (∥ b)", "relative_intensity": 9, "raman_active": false, "kinetic_energy": "Te 56%, Sb 34%"}, {"frequency_cm-1": 29, "symmetry": "B3g", "relative_intensity": null, "raman_active": true, "kinetic_energy": "Sb 43%, Te 33%, Ge 24%"}, {"frequency_cm-1": 31, "symmetry": "B2g", "relative_intensity": null, "raman_active": true, "kinetic_energy": "Sb 53%, Te 35%"}, {"frequency_cm-1": 37, "symmetry": "B1g", "relative_intensity": null, "raman_active": true, "kinetic_energy": "Te 41%, Sb 37%, Ge 22%"}, {"frequency_cm-1": 38, "symmetry": "Ag", "relative_intensity": null, "raman_active": true, "kinetic_energy": "Te 40%, Sb 38%, Ge 22%"}, {"frequency_cm-1": 40, "symmetry": "B2u (∥ b)", "relative_intensity": 7, "raman_active": false, "kinetic_energy": "Te 70%, Ge 19%"}, {"frequency_cm-1": 41, "symmetry": "Au", "relative_intensity": null, "raman_active": false, "kinetic_energy": "Te 41%, Sb 38%, Ge 21%"}, {"frequency_cm-1": 42, "symmetry": "B1g", "relative_intensity": null, "raman_active": true, "kinetic_energy": "Te 97%"}, {"frequency_cm-1": 46, "symmetry": "B1u (∥ c)", "relative_intensity": 0, "raman_active": false, "kinetic_energy": "Te 92%"}, {"frequency_cm-1": 53, "symmetry": "B2g", "relative_intensity": null, "raman_active": true, "kinetic_energy": "Te 70%, Ge 18%"}, {"frequency_cm-1": 53, "symmetry": "B3u (∥ a)", "relative_intensity": 22, "raman_active": false, "kinetic_energy": "Te 86%"}, {"frequency_cm-1": 54, "symmetry": "Ag", "relative_intensity": null, "raman_active": true, "kinetic_energy": "Te 87%"}, {"frequency_cm-1": 57, "symmetry": "B2u (∥ b)", "relative_intensity": 2, "raman_active": false, "kinetic_energy": "Sb 68%, Ge 17%"}, {"frequency_cm-1": 58, "symmetry": "B3g", "relative_intensity": null, "raman_active": true, "kinetic_energy": "Te 77%"}, {"frequency_cm-1": 62, "symmetry": "B2g", "relative_intensity": null, "raman_active": true, "kinetic_energy": "Sb 61%, Te 20%, Ge 19%"}, {"frequency_cm-1": 64, "symmetry": "B1g", "relative_intensity": null, "raman_active": true, "kinetic_energy": "Te 48%, Ge 31%, Sb 22%"}, {"frequency_cm-1": 64, "symmetry": "Au", "relative_intensity": null, "raman_active": false, "kinetic_energy": "Te 82%"}, {"frequency_cm-1": 64, "symmetry": "B1u (∥ c)", "relative_intensity": 0, "raman_active": false, "kinetic_energy": "Te 47%, Ge 30%, Sb 23%"}, {"frequency_cm-1": 67, "symmetry": "B3g", "relative_intensity": null, "raman_active": true, "kinetic_energy": "Sb 71%, Te 16%"}, {"frequency_cm-1": 68, "symmetry": "B3u (∥ a)", "relative_intensity": 2, "raman_active": false, "kinetic_energy": "Sb 74%"}, {"frequency_cm-1": 80, "symmetry": "B3g", "relative_intensity": null, "raman_active": true, "kinetic_energy": "Te 39%, Sb 38%, Ge 23%"}, {"frequency_cm-1": 81, "symmetry": "Au", "relative_intensity": null, "raman_active": false, "kinetic_energy": "Te 48%, Sb 27%, Ge 25%"}, {"frequency_cm-1": 82, "symmetry": "B3u (∥ a)", "relative_intensity": 9, "raman_active": false, "kinetic_energy": "Sb 45%, Te 29%, Ge 26%"}, {"frequency_cm-1": 83, "symmetry": "Ag", "relative_intensity": null, "raman_active": true, "kinetic_energy": "Te 47%, Sb 28%, Ge 25%"}, {"frequency_cm-1": 86, "symmetry": "B2u (∥ b)", "relative_intensity": 9, "raman_active": false, "kinetic_energy": "Te 46%, Sb 32%, Ge 22%"}, {"frequency_cm-1": 87, "symmetry": "B2g", "relative_intensity": null, "raman_active": true, "kinetic_energy": "Te 51%, Ge 25%, Sb 23%"}, {"frequency_cm-1": 88, "symmetry": "B1u (∥ c)", "relative_intensity": 1, "raman_active": false, "kinetic_energy": "Sb 46%, Ge 27%, Te 26%"}, {"frequency_cm-1": 95, "symmetry": "B3u (∥ a)", "relative_intensity": 0, "raman_active": false, "kinetic_energy": "Sb 45%, Te 38%, Ge 18%"}, {"frequency_cm-1": 96, "symmetry": "B1g", "relative_intensity": null, "raman_active": true, "kinetic_energy": "Sb 51%, Ge 26%, Te 23%"}, {"frequency_cm-1": 97, "symmetry": "B2g", "relative_intensity": null, "raman_active": true, "kinetic_energy": "Sb 73%, Ge 17%"}, {"frequency_cm-1": 98, "symmetry": "B3g", "relative_intensity": null, "raman_active": true, "kinetic_energy": "Te 43%, Sb 40%, Ge 17%"}, {"frequency_cm-1": 102, "symmetry": "B2u (∥ b)", "relative_intensity": 0, "raman_active": false, "kinetic_energy": "Sb 63%, Te 19%, Ge 18%"}, {"frequency_cm-1": 129, "symmetry": "B3g", "relative_intensity": null, "raman_active": true, "kinetic_energy": "Sb 56%, Te 42%"}, {"frequency_cm-1": 129, "symmetry": "B3u (∥ a)", "relative_intensity": 1, "raman_active": false, "kinetic_energy": "Sb 51%, Te 47%"}, {"frequency_cm-1": 129, "symmetry": "B1g", "relative_intensity": null, "raman_active": true, "kinetic_energy": "Sb 56%, Te 43%"}, {"frequency_cm-1": 131, "symmetry": "B1u (∥ c)", "relative_intensity": 8, "raman_active": false, "kinetic_energy": "Sb 54%, Te 44%"}, {"frequency_cm-1": 136, "symmetry": "Au", "relative_intensity": null, "raman_active": false, "kinetic_energy": "Sb 55%, Te 43%"}, {"frequency_cm-1": 138, "symmetry": "Ag", "relative_intensity": null, "raman_active": true, "kinetic_energy": "Sb 55%, Te 43%"}, {"frequency_cm-1": 145, "symmetry": "Ag", "relative_intensity": null, "raman_active": true, "kinetic_energy": "Sb 58%, Te 42%"}, {"frequency_cm-1": 145, "symmetry": "Au", "relative_intensity": null, "raman_active": false, "kinetic_energy": "Sb 58%, Te 42%"}, {"frequency_cm-1": 152, "symmetry": "B1u (∥ c)", "relative_intensity": 2, "raman_active": false, "kinetic_energy": "Sb 97%"}, {"frequency_cm-1": 153, "symmetry": "B1g", "relative_intensity": null, "raman_active": true, "kinetic_energy": "Sb 97%"}, {"frequency_cm-1": 155, "symmetry": "Au", "relative_intensity": null, "raman_active": false, "kinetic_energy": "Sb 93%"}, {"frequency_cm-1": 155, "symmetry": "Ag", "relative_intensity": null, "raman_active": true, "kinetic_energy": "Sb 95%"}, {"frequency_cm-1": 197, "symmetry": "B2g", "relative_intensity": null, "raman_active": true, "kinetic_energy": "Ge 72%, Sb 27%", "motion": "stretches Ge–Sb"}, {"frequency_cm-1": 198, "symmetry": "B2u (∥ b)", "relative_intensity": 17, "raman_active": false, "kinetic_energy": "Ge 70%, Sb 28%", "motion": "stretches Ge–Sb"}, {"frequency_cm-1": 199, "symmetry": "B3u (∥ a)", "relative_intensity": 70, "raman_active": false, "kinetic_energy": "Ge 69%, Sb 31%", "motion": "stretches Ge–Sb"}, {"frequency_cm-1": 201, "symmetry": "B3g", "relative_intensity": null, "raman_active": true, "kinetic_energy": "Ge 69%, Sb 31%", "motion": "stretches Ge–Sb"}, {"frequency_cm-1": 204, "symmetry": "B2u (∥ b)", "relative_intensity": 100, "raman_active": false, "kinetic_energy": "Ge 70%, Te 24%", "motion": "stretches Ge–Te"}, {"frequency_cm-1": 206, "symmetry": "B2g", "relative_intensity": null, "raman_active": true, "kinetic_energy": "Ge 66%, Te 25%", "motion": "stretches Ge–Te"}, {"frequency_cm-1": 208, "symmetry": "B3u (∥ a)", "relative_intensity": 60, "raman_active": false, "kinetic_energy": "Ge 70%, Te 22%", "motion": "stretches Ge–Te"}, {"frequency_cm-1": 208, "symmetry": "B1u (∥ c)", "relative_intensity": 3, "raman_active": false, "kinetic_energy": "Ge 69%, Te 23%", "motion": "stretches Ge–Te"}, {"frequency_cm-1": 209, "symmetry": "B1g", "relative_intensity": null, "raman_active": true, "kinetic_energy": "Ge 73%, Te 20%", "motion": "stretches Ge–Te"}, {"frequency_cm-1": 211, "symmetry": "B3g", "relative_intensity": null, "raman_active": true, "kinetic_energy": "Ge 67%, Te 25%", "motion": "stretches Ge–Te"}, {"frequency_cm-1": 214, "symmetry": "Au", "relative_intensity": null, "raman_active": false, "kinetic_energy": "Ge 68%, Te 21%", "motion": "stretches Ge–Te"}, {"frequency_cm-1": 215, "symmetry": "Ag", "relative_intensity": null, "raman_active": true, "kinetic_energy": "Ge 68%, Te 20%", "motion": "stretches Ge–Te"}, {"frequency_cm-1": 223, "symmetry": "B2g", "relative_intensity": null, "raman_active": true, "kinetic_energy": "Ge 74%, Te 17%", "motion": "stretches Ge–Te and Ge–Sb"}, {"frequency_cm-1": 225, "symmetry": "B2u (∥ b)", "relative_intensity": 7, "raman_active": false, "kinetic_energy": "Ge 76%", "motion": "stretches Ge–Te and Ge–Sb"}, {"frequency_cm-1": 226, "symmetry": "B3u (∥ a)", "relative_intensity": 9, "raman_active": false, "kinetic_energy": "Ge 75%, Te 25%", "motion": "stretches Ge–Te"}, {"frequency_cm-1": 227, "symmetry": "B3g", "relative_intensity": null, "raman_active": true, "kinetic_energy": "Ge 75%, Te 24%", "motion": "stretches Ge–Te"}, {"frequency_cm-1": 230, "symmetry": "B1g", "relative_intensity": null, "raman_active": true, "kinetic_energy": "Ge 69%, Sb 20%", "motion": "stretches Ge–Sb"}, {"frequency_cm-1": 230, "symmetry": "B1u (∥ c)", "relative_intensity": 0, "raman_active": false, "kinetic_energy": "Ge 69%, Sb 21%", "motion": "stretches Ge–Sb"}, {"frequency_cm-1": 237, "symmetry": "Ag", "relative_intensity": null, "raman_active": true, "kinetic_energy": "Ge 75%, Te 16%", "motion": "stretches Ge–Te and Ge–Sb"}, {"frequency_cm-1": 237, "symmetry": "Au", "relative_intensity": null, "raman_active": false, "kinetic_energy": "Ge 74%, Te 16%", "motion": "stretches Ge–Te and Ge–Sb"}, {"frequency_cm-1": 238, "symmetry": "B2u (∥ b)", "relative_intensity": 16, "raman_active": false, "kinetic_energy": "Ge 76%, Te 15%", "motion": "stretches Ge–Te and Ge–Sb"}, {"frequency_cm-1": 238, "symmetry": "B2g", "relative_intensity": null, "raman_active": true, "kinetic_energy": "Ge 75%, Te 16%", "motion": "stretches Ge–Te and Ge–Sb"}, {"frequency_cm-1": 261, "symmetry": "B1g", "relative_intensity": null, "raman_active": true, "kinetic_energy": "Ge 77%", "motion": "stretches Ge–Te and Ge–Sb"}, {"frequency_cm-1": 262, "symmetry": "B1u (∥ c)", "relative_intensity": 35, "raman_active": false, "kinetic_energy": "Ge 77%", "motion": "stretches Ge–Te and Ge–Sb"}]}, "ground_state": {"method": "r²SCAN+rVV10", "program": "dft", "energy_above_hull_meV_per_atom": 63, "magnetic_order": "none"}, "notes_on_the_results": {"notes": ["The Born charges, as means over directions and each element's atoms, are 1.51 for Ge, −0.10 for Sb and −1.41 for Te. A line's dipole needn't follow from the mean Born charges, since their principal values run from 0.82 to 2.33 for Ge, from −0.67 to 0.39 for Sb and from −1.75 to −0.87 for Te."]}, "run_times": {"this_property": ["r²SCAN+rVV10 finite-difference Γ-point phonons with their ground state (24 atoms, 36 k-points): 12 min on 16 vCPUs (Intel Xeon).", "r²SCAN DFPT permittivity and Born charges with their ground state (24 atoms, 36 k-points, further k-points of its own for the field's response): 3.6 min on 16 vCPUs (Intel Xeon).", "Together these used 4.1 vCPU-hours."]}}